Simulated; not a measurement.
{"formula": "Fr2TaBr6", "space_group": "Fm-3m", "property": "magnetic ground state among collinear orders", "method": {"name": "r²SCAN+rVV10", "program": "dft", "known_error": "On insulators without a U in our tests, it told rightly whether a magnet has a net moment or is an antiferromagnet in 124 of 135, missed measured ordered moments by 0.4 μB on average, and gave an order to 9 of 22 that really have none."}, "notes": ["The moments are spins alone, and a site's is that within a sphere whose radius is about 0.4 of its atom's shortest bond. That holds only a third to three quarters of a 4d or 5d ion's spin.", "The values with spin–orbit coupling rest on a further run, with no atom moved and the spins started along c. All the others leave it out.", "Nearly all the compounds of Fr from which the hull is built are copies of like elements' compounds, so a missing competing phase is likelier than usual.", "Without a U, the gap in r²SCAN+rVV10 of a compound with moments on an open d shell can be several times too narrow.", "The magnetic orders were compared without spin–orbit coupling, which is strong on Ta, and can change which is lowest."], "caution": "Some of these results are doubtful; see the notes after them.", "structure": {"cell": {"a": 10.806}, "sites": [["Fr", "8c", 0.25, 0.25, 0.25], ["Ta", "4a", 0, 0, 0], ["Br", "24e", 0.2383, 0, 0]], "relaxed_in": "r²SCAN+rVV10", "starting_structure": "a guess, made by putting other elements into another crystal's structure, with its cell estimated from like compounds, by learned potentials and a fit to DFT's volumes"}, "values": {"magnetic_order": "ferromagnetic", "kind_of_order_is_decided_in_this_method": true, "net_moment_μB_per_formula_unit": 1.0, "magnetisation_T": 0.037, "site_moments_μB": {"Ta": 0.62}, "with_spin_orbit": {"sizes_of_spin_moments_μB": {"Ta": 0.6}, "net_spin_moment_μB_per_formula_unit": 0.97}, "without_it_on_the_same_k_points": {"sizes_of_spin_moments_μB": {"Ta": 0.62}, "net_spin_moment_μB_per_formula_unit": 1.0}, "list_of_orders_from_another_structure_or_filling": [{"order": "parallel spins", "energy_meV_per_magnetic_atom": 0}, {"order": "spins opposed in 1/3 of the Ta–Ta pairs at 7.62 Å", "energy_meV_per_magnetic_atom": 3.3}, {"order": "spins opposed in all of the Ta–Ta pairs at 7.62 Å", "energy_meV_per_magnetic_atom": 104}]}, "ground_state": {"method": "r²SCAN+rVV10", "program": "dft", "energy_above_hull_meV_per_atom": 0}, "notes_on_the_results": {"notes": ["By their coarse meshes of k-points, the list's energies can be several meV off.", "The runs in the list of orders had another structure, spin state or filling of the orbitals than the ground state, so their energies don't measure the coupling of its spins.", "This is the lowest state found from 12 collinear starts. The list's distances and energies, per Ta, are from rougher runs with fewer k-points, on one structure close to the final one. With the two compared states relaxed and with the full k-points, the best other state (spins opposed in half of the pairs at 7.62 Å) lies 3.0 meV per Ta higher. In the list, the state at +104 is a metal.", "Parallel spins gain 105 meV per Ta on leaving the crystal's symmetry, under which the electrons share a degenerate level's orbitals equally. That comes from filling some of those orbitals rather than others, together with the distortion, and mostly from the filling if the atoms hardly move.", "A distortion to a lower symmetry strains the crystal by up to 0.6% and shifts atoms by up to 0.02 Å, which is averaged out in the structure that is given."]}}